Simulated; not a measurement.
{"material": "amorphous Ge₉Ga₈S₄₆.₅Te₃₆.₅", "family": "chalcogenide glasses", "design": {"Ge": 9, "As": 0, "Sb": 0, "Si": 0, "Ga": 8, "chalcogens": {"S": 56, "Te": 44}}, "nominal_atomic_percent": {"Ge": 9, "Ga": 8, "S": 46.48, "Te": 36.52}, "method": "One small cell of this glass, which a learned potential quenched from the melt. r²SCAN-D3 in the DFT code relaxed the atoms without spin, in a cell whose volume the potential had set, and HSE06 was run on the result. A gap lies between a cell's highest filled and lowest empty levels at Γ. The gap without tail states leaves about four orbitals per hundred atoms out of each band. The formation energy is from the elements' crystals, with no correction. The quench is many orders of magnitude faster than any real melt's, and the glass has no hydrogen or pores, so a deposited film may be denser or lighter. This composition may crystallise or unmix when it is really melted. In tests r²SCAN-D3 lowered the potential's resting cells by 20 to 75 meV/atom, so the potential's structures are approximate.", "check_against_measurements": "None of these values has been checked against measurements.", "atoms_in_the_cell": {"Ga": 6, "Ge": 7, "S": 37, "Te": 29}, "shows_crystalline_order": false, "formation_energy_ev_per_atom": -0.14, "r2scan_gap_ev": 0.389, "r2scan_gap_without_tail_states_ev": 1.222, "hse06_gap_ev": 0.572, "hse06_gap_without_tail_states_ev": 1.648, "relaxation": {"converged": true, "steps": 27, "energy_change_ev": -2.831, "largest_force_left_ev_per_angstrom": 0.051}, "structure_from_the_learned_potential": {"cubic_cell_side_angstrom": 13.322, "positions_angstrom": {"Ga": [[4.68, 1.083, 13.016], [10.938, 0.229, 0.357], [11.087, 10.825, 10.826], [9.669, 7.421, 11.688], [5.481, 11.357, 1.256], [8.35, 0.96, 11.895]], "Ge": [[9.279, 9.132, 8.415], [10.179, 5.708, 1.221], [8.69, 10.908, 0.118], [3.134, 8.734, 1.615], [7.989, 9.337, 5.75], [11.594, 5.5, 3.812], [1.298, 6.509, 2.23]], "S": [[10.115, 8.941, 6.319], [7.526, 6.841, 12.11], [4.36, 12.184, 12.792], [7.132, 7.995, 4.206], [0.465, 5.769, 4.171], [1.869, 9.47, 5.163], [11.205, 5.969, 12.605], [0.982, 5.139, 0.48], [9.822, 12.044, 1.793], [10.661, 5.178, 5.821], [10.697, 7.261, 2.767], [3.939, 10.463, 2.732], [3.483, 6.78, 2.665], [12.837, 10.016, 9.571], [2.764, 2.254, 12.442], [10.333, 9.5, 12.64], [3.908, 8.428, 12.846], [2.064, 4.973, 8.691], [7.093, 9.044, 7.798], [7.976, 12.758, 6.329], [12.77, 1.158, 1.406], [10.097, 7.366, 9.446], [9.427, 1.851, 0.266], [7.084, 9.747, 1.026], [3.161, 5.766, 10.203], [6.202, 4.512, 9.237], [11.973, 12.618, 11.904], [9.577, 11.188, 9.175], [7.841, 12.086, 11.822], [5.304, 1.9, 1.726], [6.31, 2.09, 11.658], [0.865, 8.639, 1.676], [13.288, 9.248, 5.765], [11.066, 3.93, 2.303], [7.821, 11.42, 4.815], [7.642, 4.279, 3.899], [9.467, 1.375, 9.925]], "Te": [[11.395, 1.055, 4.313], [12.38, 3.908, 6.986], [2.448, 9.834, 11.557], [10.153, 3.62, 10.323], [0.309, 8.203, 10.88], [7.744, 1.994, 5.166], [3.818, 4.025, 4.668], [4.965, 12.139, 9.506], [3.259, 8.39, 7.066], [12.878, 3.114, 11.185], [11.852, 10.586, 2.421], [5.654, 1.49, 9.252], [1.898, 12.389, 6.805], [7.613, 5.586, 0.84], [6.9, 5.883, 5.483], [4.636, 11.733, 6.791], [3.229, 4.199, 0.412], [1.937, 1.651, 7.765], [1.131, 12.834, 0.978], [5.033, 1.911, 6.0], [0.123, 0.808, 9.8], [12.233, 11.732, 4.905], [5.105, 6.757, 9.127], [2.537, 0.022, 3.348], [10.935, 1.508, 6.993], [8.251, 4.631, 8.027], [1.593, 2.606, 3.736], [0.969, 6.892, 7.63], [6.657, 0.112, 2.49]]}}, "structure_relaxed_by_dft": {"cubic_cell_side_angstrom": 13.322, "positions_angstrom": {"Ga": [[4.866, 1.062, 13.208], [11.061, 0.409, 0.049], [11.174, 10.677, 10.826], [9.59, 7.264, 11.652], [5.631, 11.36, 1.31], [8.233, 0.923, 11.725]], "Ge": [[9.388, 9.074, 8.379], [10.168, 5.705, 1.256], [8.717, 10.836, 0.017], [3.348, 8.764, 1.519], [7.795, 9.233, 5.817], [11.811, 5.734, 3.761], [1.49, 6.537, 2.039]], "S": [[9.927, 8.781, 6.21], [7.533, 6.58, 12.039], [4.34, 12.219, 12.94], [6.937, 8.0, 4.175], [0.722, 5.868, 3.98], [1.688, 9.622, 5.743], [11.157, 5.929, 12.615], [1.175, 5.213, 0.258], [9.943, 12.142, 1.521], [11.257, 5.708, 5.917], [10.81, 7.37, 2.677], [4.099, 10.388, 2.751], [3.693, 6.718, 2.44], [13.01, 9.846, 9.694], [2.66, 1.991, 12.775], [10.317, 9.38, 12.569], [4.161, 8.644, 12.74], [2.389, 4.883, 9.372], [7.125, 9.157, 7.967], [7.887, 12.55, 6.367], [12.854, 1.365, 1.114], [10.221, 7.323, 9.454], [9.482, 1.945, 13.251], [7.217, 9.701, 1.104], [3.38, 5.925, 10.784], [5.754, 5.093, 8.486], [12.095, 12.408, 11.893], [9.851, 11.098, 9.064], [7.794, 11.996, 11.758], [5.235, 1.752, 1.983], [6.205, 2.066, 11.684], [1.093, 8.66, 1.472], [0.088, 8.639, 6.435], [11.237, 4.068, 2.378], [7.287, 11.174, 4.838], [8.068, 4.444, 3.709], [9.089, 1.105, 9.622]], "Te": [[11.271, 1.097, 4.246], [12.854, 4.063, 6.769], [2.534, 9.846, 11.46], [10.049, 3.278, 9.676], [0.545, 8.011, 10.911], [7.826, 1.435, 5.444], [3.541, 3.683, 4.612], [4.602, 12.246, 9.621], [3.457, 8.464, 7.458], [12.524, 2.948, 10.939], [11.903, 10.898, 2.357], [4.466, 1.682, 9.67], [1.747, 12.264, 6.681], [7.601, 5.573, 1.015], [6.616, 5.68, 4.986], [4.48, 11.852, 6.888], [3.226, 3.971, 0.695], [2.009, 1.688, 7.856], [1.381, 13.275, 0.644], [5.175, 2.322, 6.312], [0.279, 0.715, 9.866], [11.474, 11.739, 4.917], [5.09, 7.206, 9.615], [2.115, 13.051, 3.458], [10.834, 2.137, 6.823], [7.878, 5.418, 7.51], [1.17, 2.138, 4.181], [1.203, 6.763, 7.88], [6.905, 0.05, 2.342]]}}, "run_times": ["a learned potential's quench at 0.5 K/ps in LAMMPS, 4 melts to a run, 4 runs (400 atoms): 4,258 to 5,428 s each on 4 vCPUs (AMD EPYC, Intel Xeon).", "a learned potential's quench of 6 small cells in LAMMPS (79 atoms): 326 s on 4 vCPUs (AMD EPYC).", "r²SCAN-D3 relaxation, 6 runs (79 to 83 atoms): 118 to 317 s each on 16 vCPUs (AMD EPYC, Intel Xeon).", "r²SCAN-D3 single point, 6 runs (79 to 83 atoms): 8 to 37 s each on 16 vCPUs (AMD EPYC, Intel Xeon).", "HSE06 single point, 6 runs (79 to 83 atoms): 19 to 37 s each on 16 vCPUs (AMD EPYC, Intel Xeon)."]}